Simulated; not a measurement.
{"series": "Guests in Ti₅Si₃, on the Si site", "what_changes": "the guest", "about": "These values are gathered from the members' own records, and the series may have further members that aren't given here. A pair of members is compared in the methods that have both. The methods disagree on it if two put it in opposite orders, each by more than any stated margin, and it's otherwise too close to tell if one is within that margin. Signs are counted likewise. A percentage is null where the mean size is within the margin. Agreement between methods doesn't show that they're right.", "quantities": [{"quantity": "the solution energy from the guest's element, with the replaced atom going to its own pure element, in eV", "methods_and_checks": ["Calculated in the DFT code at 0 K, at r²SCAN's structures, which began from a learned potential's search. The other methods are single points. These solution energies haven't been checked against measurements."], "members": [{"member": "Li", "r²SCAN": 3.6, "PBEsol": 3.69, "RPBE": 3.32, "optB86b-vdW": 3.5}, {"member": "Be", "r²SCAN": 1.98, "PBEsol": 2.15, "RPBE": 1.84, "optB86b-vdW": 1.97}, {"member": "Na", "r²SCAN": 5.73, "PBEsol": 5.83, "RPBE": 5.52, "optB86b-vdW": 5.55}, {"member": "Mg", "r²SCAN": 3.62, "PBEsol": 3.74, "RPBE": 3.4, "optB86b-vdW": 3.52}, {"member": "Al", "r²SCAN": 1.37, "PBEsol": 1.57, "RPBE": 1.29, "optB86b-vdW": 1.38}, {"member": "K", "r²SCAN": 8.19, "PBEsol": 7.98, "RPBE": 8.11, "optB86b-vdW": 7.69}, {"member": "Ca", "r²SCAN": 6.26, "PBEsol": 6.06, "RPBE": 6.03, "optB86b-vdW": 5.79}, {"member": "V", "r²SCAN": 3.08, "PBEsol": 3.15, "RPBE": 2.85, "optB86b-vdW": 2.93}, {"member": "Cr", "r²SCAN": 3.24, "PBEsol": 3.22, "RPBE": 2.92, "optB86b-vdW": 3.0}, {"member": "Mn", "r²SCAN": 2.64, "PBEsol": 2.7, "RPBE": 2.39, "optB86b-vdW": 2.48}, {"member": "Fe", "r²SCAN": 2.62, "PBEsol": 2.37, "RPBE": 2.19, "optB86b-vdW": 2.2}, {"member": "Co", "r²SCAN": 2.22, "PBEsol": 2.04, "RPBE": 1.83, "optB86b-vdW": 1.86}, {"member": "Ni", "r²SCAN": 1.79, "PBEsol": 1.81, "RPBE": 1.56, "optB86b-vdW": 1.62}, {"member": "Cu", "r²SCAN": 2.21, "PBEsol": 2.3, "RPBE": 2.05, "optB86b-vdW": 2.13}, {"member": "Zn", "r²SCAN": 1.83, "PBEsol": 1.98, "RPBE": 1.8, "optB86b-vdW": 1.82}, {"member": "Ga", "r²SCAN": 0.82, "PBEsol": 0.96, "RPBE": 0.89, "optB86b-vdW": 0.87}, {"member": "Ge", "r²SCAN": 0.15, "PBEsol": 0.17, "RPBE": 0.23, "optB86b-vdW": 0.13}, {"member": "Y", "r²SCAN": 5.53, "PBEsol": 5.25, "RPBE": 5.24, "optB86b-vdW": 5.06}, {"member": "Zr", "r²SCAN": 4.26, "PBEsol": 4.1, "RPBE": 3.96, "optB86b-vdW": 3.9}, {"member": "Nb", "r²SCAN": 3.64, "PBEsol": 3.62, "RPBE": 3.38, "optB86b-vdW": 3.41}, {"member": "Mo", "r²SCAN": 3.2, "PBEsol": 3.21, "RPBE": 2.96, "optB86b-vdW": 2.99}, {"member": "Ru", "r²SCAN": 1.8, "PBEsol": 1.97, "RPBE": 1.68, "optB86b-vdW": 1.75}, {"member": "Rh", "r²SCAN": 1.22, "PBEsol": 1.37, "RPBE": 1.11, "optB86b-vdW": 1.17}, {"member": "Ag", "r²SCAN": 3.01, "PBEsol": 2.94, "RPBE": 2.84, "optB86b-vdW": 2.82}, {"member": "Cd", "r²SCAN": 3.0, "PBEsol": 3.01, "RPBE": 2.95, "optB86b-vdW": 2.88}, {"member": "In", "r²SCAN": 2.24, "PBEsol": 2.36, "RPBE": 2.35, "optB86b-vdW": 2.28}, {"member": "Sn", "r²SCAN": 1.42, "PBEsol": 1.52, "RPBE": 1.5, "optB86b-vdW": 1.45}, {"member": "Sb", "r²SCAN": 0.94, "PBEsol": 0.96, "RPBE": 1.04, "optB86b-vdW": 0.95}, {"member": "La", "r²SCAN": 5.61, "PBEsol": 5.29, "RPBE": 5.44, "optB86b-vdW": 5.19}, {"member": "Hf", "r²SCAN": 4.16, "PBEsol": 4.05, "RPBE": 3.92, "optB86b-vdW": 3.84}, {"member": "Ta", "r²SCAN": 3.71, "PBEsol": 3.69, "RPBE": 3.46, "optB86b-vdW": 3.47}, {"member": "W", "r²SCAN": 3.5, "PBEsol": 3.49, "RPBE": 3.23, "optB86b-vdW": 3.25}, {"member": "Re", "r²SCAN": 2.48, "PBEsol": 2.63, "RPBE": 2.35, "optB86b-vdW": 2.39}, {"member": "Os", "r²SCAN": 1.81, "PBEsol": 2.03, "RPBE": 1.72, "optB86b-vdW": 1.77}, {"member": "Ir", "r²SCAN": 0.77, "PBEsol": 1.02, "RPBE": 0.74, "optB86b-vdW": 0.79}, {"member": "Pt", "r²SCAN": 0.45, "PBEsol": 0.65, "RPBE": 0.44, "optB86b-vdW": 0.48}, {"member": "Au", "r²SCAN": 1.61, "PBEsol": 1.66, "RPBE": 1.55, "optB86b-vdW": 1.54}, {"member": "Bi", "r²SCAN": 2.27, "PBEsol": 2.24, "RPBE": 2.36, "optB86b-vdW": 2.2}], "agreement": {"margin": 0.05, "PBEsol against r²SCAN": {"on_each_member's_sign": {"agree": 38, "disagree": 0}, "on_each_pair's_order": {"agree": 673, "disagree": 4, "too_close_to_tell": 26}, "mean_difference": 0.0211, "mean_absolute_difference_as_percent_of_the_mean_size": 4.2, "mean_absolute_difference_in_changes_between_members_as_percent_of_their_mean_size": 8.8}, "RPBE against r²SCAN": {"on_each_member's_sign": {"agree": 38, "disagree": 0}, "on_each_pair's_order": {"agree": 666, "disagree": 4, "too_close_to_tell": 33}, "mean_difference": -0.146, "mean_absolute_difference_as_percent_of_the_mean_size": 6.1, "mean_absolute_difference_in_changes_between_members_as_percent_of_their_mean_size": 8.5}, "optB86b-vdW against r²SCAN": {"on_each_member's_sign": {"agree": 38, "disagree": 0}, "on_each_pair's_order": {"agree": 676, "disagree": 3, "too_close_to_tell": 24}, "mean_difference": -0.157, "mean_absolute_difference_as_percent_of_the_mean_size": 5.9, "mean_absolute_difference_in_changes_between_members_as_percent_of_their_mean_size": 9.6}}}]}